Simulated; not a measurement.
{"formula": "BaTeF", "space_group": "C2/m", "property": "band gap", "method": {"name": "HSE06, without phonons or spin–orbit coupling, but for the values that name the coupling", "program": "dft", "known_error": "In our tests on 150 semiconductors to which it gave 1 to 4 eV, HSE06 missed the measured gap by 0.3 eV on average, and was up to about 1 eV too narrow in ionic ones."}, "notes": ["HSE06's band edges were sought on its k-mesh, at points where the ground state's bands lie at or near their edges, and where its own levels pointed to a narrower gap. So a place that symmetry doesn't fix is usually taken from those bands, and is only rough.", "The change that spin–orbit coupling makes to the gap is from HSE06 made self-consistent with it.", "In our tests on 16 gaps under 4 eV, HSE06 with the coupling was 0.2 eV narrower than measured on average, and it can be 1 eV narrower in an ionic crystal.", "Coordinates of k are in the reciprocal axes of the conventional cell."], "structure": {"cell": {"a": 6.552, "b": 6.622, "c": 7.82, "beta": 102.62}, "sites": [["Ba", "4i", 0.2177, 0, 0.8233], ["Te", "4i", 0.332, 0, 0.3616], ["F", "4g", 0, 0.2354, 0]], "relaxed_in": "r²SCAN+rVV10", "starting_structure": "a guess, made by putting other elements into another crystal's structure, and relaxing or resizing it with learned potentials"}, "values": {"band_gap_eV": 2.24, "gap_type": "indirect", "valence_top_at": "near k = (0.37, 0, 0.22)", "conduction_bottom_at": "near k = (0.71, 0, −0.42)", "least_direct_gap_eV": 2.38, "least_direct_gap_at": "near k = (0.6, 0, −0.34)", "band_gap_with_spin_orbit_eV": 2.12, "least_direct_gap_with_spin_orbit_eV": 2.27}, "ground_state": {"method": "r²SCAN+rVV10", "program": "dft", "energy_above_hull_meV_per_atom": 30, "band_gap_eV": 1.63, "band_gap_with_spin_orbit_eV": 1.53, "magnetic_order": "none"}, "run_times": {"this_property": ["HSE06 single point with band energies, 2 runs (6 atoms): 9 s (30 k-points, bands at 3 k-points) and 10 s (50 k-points, bands at 7 k-points) on 16 vCPUs (AMD EPYC).", "HSE06+SOC single point with band energies (6 atoms, 30 k-points, bands at 3 k-points): 42 s on 16 vCPUs (AMD EPYC).", "Together these used 16 vCPU-minutes."]}}